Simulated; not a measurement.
{"property": "segregation of a dopant, solute or vacancy to a planar fault", "host": "SiC", "host_structure": "4H", "fault": "triple Shockley stacking fault (5,3) on (0 0 0 1)", "guest": "Sb on a site of Si, at a charge of +1", "series": ["Guests on sites of Si at the triple Shockley stacking fault (5,3) on (0 0 0 1) in 4H-SiC"], "definition": "A segregation energy is that of the cell with the guest at a site, less that with it at the reference, 14.2 Å from the fault's middle. A negative one means that the fault binds the guest. The fault's numbers are Zhdanov's, counted towards the Si face. The cell has a uniform background of opposite charge, and no free carriers. The record is for this charge alone, which needn't be the stable one. The fault is polar: in r²SCAN an electron's potential energy steps by −0.251 eV across it, as the height rises towards the cation face. So a positive guest lies 0.251 eV higher anywhere above the fault, until free carriers screen the step. Its energies are shifted to count from the crystal on the other side, with the repeated cell's own field taken out. Every method takes r²SCAN's step, so they agree more than they otherwise would. The perfect crystal has two unlike sites, and the reference is the lower, which is hexagonal. Far from the fault the cubic one lies 0.025 eV higher in r²SCAN, and that much of such a site's energy isn't the fault's doing.", "method": "r²SCAN in VASP 6.6.1, with plane waves and PAW, in a fixed periodic cell of 288 sites, in which the faults lie 30 Å apart and the guest 10.7 Å from its images. The learned potential PET-MAD, which knows no charge, relaxed 24 starts, with the guest or its neighbours pushed off each site. r²SCAN relaxed every atom, from each ideal site, shaken and without symmetry. It took the PAW files C, Si and Sb_GW, and our own optimiser moved the atoms. Any Bader charges are critic2's, on VASP's grid, and any moments are within the PAW spheres. The plane waves had a cutoff of 500 eV, with Gaussian smearing of 0.01 eV, and energies are taken to zero width. The k-mesh was 2×2×1, shifted off Γ. Each final structure was run with and without spin, unless it had closed shells and a gap of over 0.4 eV, and the lower state kept. HSE06 and PBEsol repeated the main sites as single points on r²SCAN's structures, at 500 and 500 eV. The structures were scaled by 1.001 for PBEsol, which brings the pure host to that functional's own volume. HSE06 began from r²SCAN's spin, at the one k-point (¼, ¼, ¼) and with a coarser grid for the orbitals, and its energies add r²SCAN's change from those to its own mesh and grid. There is no spin–orbit coupling, and no vibration or temperature. Neighbours are listed out to 2.30 Å, or to 1.22 times the nearest one's distance if that is more. The clean fault's and the perfect crystal's values are from smaller cells, with their own meshes and cutoffs. VASP's warning BRMIX is harmless where it comes from starting a charged cell with neutral atoms' densities.", "known_errors": "No segregation energy has been checked against a measurement. Wider or longer cells moved ten guests' energies by 0.003 eV (3%) on average, and at most by 0.019. A search with about three times the starts, and harder shakes, changed one of 32 cases drawn at random by over 0.01 eV: an interstitial H, by 0.08. None of those guests had a lone pair. Any checks and tests that are quoted were made in another program, our DFT code, on like cells. On 33 cases in semiconductors, the two programs' segregation energies differed on average by 0.005 eV (2%) in r²SCAN and 0.004 (2%) in HSE06, and at most by 0.04 of 1.5 eV.", "segregation_energy_on_the_site_nearest_the_fault's_middle_eV": {"r2SCAN": 0.187, "HSE06": 0.185, "PBEsol": 0.181}, "agreement": "The methods agree on the sign. They span 0.006, or 3% of their mean size.", "lowest_site_near_the_fault": {"height_ang": -3.46, "segregation_energy_eV": {"r2SCAN": 0.117, "HSE06": 0.113, "PBEsol": 0.112}}, "sites": [{"height_ang": -0.95, "segregation_energy_eV": {"r2SCAN": 0.187, "HSE06": 0.185, "PBEsol": 0.181}, "r2SCAN": {"without_the_guest": {"stacking": "cubic", "neighbours_ang": "4 C at 1.884"}, "neighbours_ang": "4 C at 2.060", "move_off_the_site_ang": 0.0, "bader_charge_e": 1.7, "gap_on_a_mesh_that_misses_the_band_edges_eV": 2.02}}, {"height_ang": 1.57, "segregation_energy_eV": {"r2SCAN": 0.194, "HSE06": 0.197, "PBEsol": 0.193}, "r2SCAN": {"without_the_guest": {"stacking": "hexagonal", "neighbours_ang": "3 C at 1.885, 1 C at 1.893"}, "neighbours_ang": "3 C at 2.062, 1 C at 2.068", "move_off_the_site_ang": 0.0, "bader_charge_e": 1.7, "gap_on_a_mesh_that_misses_the_band_edges_eV": 2.1}}, {"height_ang": -3.46, "segregation_energy_eV": {"r2SCAN": 0.117, "HSE06": 0.113, "PBEsol": 0.112}, "r2SCAN": {"without_the_guest": {"stacking": "cubic", "neighbours_ang": "3 C at 1.883, 1 C at 1.888"}, "neighbours_ang": "4 C at 2.061", "move_off_the_site_ang": 0.0, "bader_charge_e": 1.7, "gap_on_a_mesh_that_misses_the_band_edges_eV": 2.03}}, {"height_ang": 4.09, "segregation_energy_eV": {"r2SCAN": 0.211}, "r2SCAN": {"without_the_guest": {"stacking": "cubic", "neighbours_ang": "4 C at 1.884"}, "neighbours_ang": "3 C at 2.057, 1 C at 2.062", "move_off_the_site_ang": 0.01, "bader_charge_e": 1.7, "gap_on_a_mesh_that_misses_the_band_edges_eV": 2.19}}, {"height_ang": -13.53, "segregation_energy_eV": {"r2SCAN": 0.025}, "r2SCAN": {"without_the_guest": {"stacking": "cubic", "neighbours_ang": "4 C at 1.884"}, "neighbours_ang": "4 C at 2.058", "move_off_the_site_ang": 0.0, "bader_charge_e": 1.7, "gap_on_a_mesh_that_misses_the_band_edges_eV": 2.43}}, {"height_ang": 14.15, "role": "the reference", "stands_at_eV": 0.251, "r2SCAN": {"without_the_guest": {"stacking": "hexagonal", "neighbours_ang": "3 C at 1.885, 1 C at 1.892"}, "neighbours_ang": "3 C at 2.062, 1 C at 2.068", "move_off_the_site_ang": 0.0, "bader_charge_e": 1.7, "gap_on_a_mesh_that_misses_the_band_edges_eV": 2.48}}], "clean_fault_r2SCAN": {"energy_mJ_per_m2": -3.8, "expansion_along_the_normal_ang": -0.014, "volume_for_each_site_ang3": 10.31}, "perfect_crystal_r2SCAN": {"space_group": "P6_3mc (186)", "unstrained_cell_to_which_the_indices_refer": {"a_ang": 3.076, "b_ang": 3.076, "c_ang": 10.071, "alpha": 90.0, "beta": 90.0, "gamma": 120.0}, "bulk_modulus_at_fixed_shape_and_sites_GPa": 228, "unstrained_gap_on_its_own_denser_mesh_eV": 2.61}, "structures_r2SCAN": {"about": "The atoms are those nearest the guest, in Å from it, with z along the fault's normal.", "cell_ang": [[9.228, -5.328, 0.0], [0.0, 10.655, 0.0], [-1.538, -0.888, 30.199]], "at_a_height_of_-0.95_ang": ["Sb 0.000 0.000 0.000", "C -1.681 -0.971 -0.688", "C 1.681 -0.971 -0.688", "C 0.000 1.942 -0.688", "C 0.000 0.000 2.062", "Si 3.133 0.001 0.004", "Si -1.565 -2.714 0.005", "Si 1.566 -2.714 0.004", "Si -3.133 0.001 0.004", "Si 1.568 2.713 0.004", "Si -1.568 2.713 0.004", "Si -1.566 -0.904 -2.573", "Si 0.000 1.808 -2.574", "Si 1.565 -0.904 -2.573", "Si -1.570 0.907 2.575", "Si 0.000 -1.813 2.575", "Si 1.570 0.907 2.575"], "at_the_reference": ["Sb 0.000 0.000 0.000", "C -1.680 -0.970 -0.699", "C 1.680 -0.970 -0.698", "C -0.001 1.940 -0.698", "C 0.000 0.001 2.068", "Si 3.132 -0.003 0.000", "Si -1.564 2.714 0.000", "Si 1.564 2.714 0.000", "Si -1.569 -2.711 0.000", "Si 1.568 -2.712 0.000", "Si -3.133 -0.003 0.000", "Si -1.571 -0.907 2.574", "Si 1.571 -0.907 2.574", "Si 0.000 1.815 2.574", "Si 1.564 -0.904 -2.583", "Si -0.001 1.807 -2.583", "Si -1.566 -0.904 -2.583"]}, "run_times": ["r²SCAN relaxation of the perfect crystal, in VASP (8 atoms): 614 s on 16 vCPUs (AMD EPYC).", "r²SCAN relaxation of a fault, with single points of it and of the perfect crystal, in VASP, 2 runs (24 to 48 atoms): 585 to 2,014 s each on 32 vCPUs (AMD EPYC, Intel Xeon).", "a search of a guest's sites and forms on the learned potential PET-MAD (288 atoms): 222 s on 16 vCPUs (AMD EPYC).", "r²SCAN runs of the wide cell without a guest, in VASP, 2 runs (288 atoms): 917 to 6,563 s each on 32 vCPUs (AMD EPYC).", "r²SCAN relaxation and single point of a guest at one site, in VASP, 6 runs (288 atoms): 3,673 to 5,225 s each on 32 vCPUs (AMD EPYC).", "HSE06 single points on r²SCAN's structures, in VASP, 4 runs (288 atoms): 3,081 to 4,430 s each on 32 vCPUs (AMD EPYC, Intel Xeon).", "PBEsol search for the perfect crystal's volume, in VASP (8 atoms): 41 s on 16 vCPUs (AMD EPYC).", "PBEsol single points on r²SCAN's structures, in VASP, 4 runs (288 atoms): 410 to 740 s each on 32 vCPUs (AMD EPYC)."]}